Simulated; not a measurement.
{"material": "F-43m CdS(110) on Fd-3m Bi₂Sn₂O₇(110)", "family": "junctions of semiconductors and insulators", "design": {"substrate": "Bi2Sn2O7", "film": "CdS F-43m", "fit": 1}, "method": "One abrupt interface between two stoichiometric slabs in vacuum, at 0 K, with the film strained to the substrate. Indices are on the axes of each space group's standard setting. Each crystal was relaxed beforehand in r²SCAN+rVV10 in VASP. The learned potential PET-MAD ranked its faces and endings, and with D3 chose the arrangement, and but for magnetic metals and some other magnets set the film's thinning and inner displacements and each slab's far face, which DFT holds as they are. r²SCAN+rVV10 in our DFT code (PAW, 480 eV, dipole correction) relaxed up to 6 Å on each side of the interface, and the same atoms of each slab alone, for up to three pairs of endings. The values are those of the pair with the highest work of separation less the cost of its two cuts, which is the potential's less what the bare slabs gain in DFT. Band edges are those of the unstrained bulk crystals in HSE06, plus any spin–orbit shift, lined up by the atoms' potentials in each slab's middle, and followed to the interface along any field there. The spin–orbit shifts of Bi₂Sn₂O₇ are HSE06's own, on that build. They're how far the whole zone's edges move, against the mean potential, when the coupling is turned on. The spin–orbit shifts of CdS are from r²SCAN in VASP.", "check_against_measurements": {"summary": "The valence offsets were compared with published measurements on 103 pairs, whatever face was measured, and the conduction offsets on 40, many of them derived from measured gaps. They were 0.91 and 0.93 eV off (root mean square). Half of the valence offsets were within 0.38 eV, but 19 missed by over 1 eV, and the worst by 3.9 eV. Sorted afterwards, those with a face that is said to be made neutral by a partly filled plane, or with a warning of a field, did no better than predicting no change, and those with a gap of over 6 eV were about 1.2 eV off. The work and the dipole are unchecked. About a fifth of the library was added after this comparison: most of its magnets, ordered alloys and semimetals, every crystal of over 24 atoms, and those with Pr, Nd or a noble gas.", "properties": {"valence offset": {"bar": "missed, with a mean error in a change of 0.92 eV, against a bar of 0.35 and 1.76 for predicting no change", "least_change_taken_as_resolved": "0.95 eV"}, "conduction offset": {"bar": "missed, with a mean error in a change of 0.70 eV, against a bar of 0.35 and 1.42 for predicting no change", "least_change_taken_as_resolved": "0.95 eV"}}}, "known_limit": "Our DFT code often warns that a k-mesh, which is shifted off Γ, lacks the crystal's symmetry. For 107 bulk crystals with that warning, the HSE06 gaps were within 0.1 eV of VASP's. Its effect on the slabs is untested.", "warnings": ["Nothing tests how far the two crystals would react in time, or whether this interface could be grown. Other faces, endings or oxygen contents can give very different values."], "caution": "Some of these results are doubtful; see the notes after them.", "substrate": {"formula": "Bi2Sn2O7", "space_group": "Fd-3m", "lattice_lengths_A": [10.61, 10.61, 10.61], "face": "(110)", "cells_in_the_ending": 1, "outer_planes_before_relaxing": "O₂, BiSn at 0.3 Å, O₂ at 0.7 Å, Bi₂Sn₂O₆ at 2.2 Å (the cut goes through a plane of O₄, and leaves it partly filled, with O₂)", "on_the_relaxed_bare_face": "each element's outermost atom lies at a depth of 0.0 Å for O, 0.4 Å for Bi and 0.6 Å for Sn", "hse06_gap_eV": 3.37, "r2scan_rvv10_gap_without_spin_orbit_coupling_eV": 3.09, "spin_orbit_coupling_included": true, "bare_ionisation_energy_eV": 7.21, "bare_electron_affinity_eV": 3.84}, "film": {"formula": "CdS", "space_group": "F-43m", "lattice_lengths_A": [5.862, 5.862, 5.862], "face": "(110)", "cells_in_the_ending": 1, "outer_planes_before_relaxing": "CdS, CdS at 2.1 Å", "on_the_relaxed_bare_face": "each element's outermost atom lies at a depth of 0.0 Å for S and 0.6 Å for Cd", "note": "The lattice lengths are the unstrained crystal's, and the bare levels the strained film's.", "hse06_gap_eV": 2.11, "r2scan_rvv10_gap_without_spin_orbit_coupling_eV": 1.5, "spin_orbit_coupling_included": true, "bare_ionisation_energy_eV": 6.68, "bare_electron_affinity_eV": 4.57}, "fit": "3 cells of CdS(110) on 1 of Bi₂Sn₂O₇(110), with [1-1-2] along [1-10], in 79.6 Å² and 176 atoms; the film is strained by +4.5% and +4.5% in the plane and −4.4% along its normal", "values": {"valence_offset_eV": 0.95, "conduction_offset_eV": -0.31, "work_of_separation_J_per_m2": 0.61, "shortest_distance_across_A": 2.27, "interface_dipole_eV": 0.42, "alignment": "straddling (type I), with the lower conduction edge in CdS and the higher valence edge in CdS"}, "standard_errors": {}, "definitions": {"valence_offset_eV": "The film's valence edge less the substrate's.", "conduction_offset_eV": "The film's conduction edge less the substrate's.", "work_of_separation_J_per_m2": "The energy to part the interface into two relaxed slabs, with the film still strained.", "shortest_distance_across_A": "The shortest distance between an atom of the substrate and one of the film.", "interface_dipole_eV": "How far joining raises the film's levels against the substrate's, from where a common vacuum level puts them."}, "search": ["the learned potential PET-MAD, with D3's dispersion, relaxed 32 placings, and has a work of separation of 0.58 J/m² for this one", "Bi₂Sn₂O₇ ends, before relaxing and in one cell of its face, in O₂, BiSn at 0.3 Å, O₂ at 0.7 Å, Bi₂Sn₂O₆ at 2.2 Å (the cut goes through a plane of O₄, and leaves it partly filled, with O₂)", "CdS ends, before relaxing and in one cell of its face, in CdS, CdS at 2.1 Å"], "other_endings": [], "bonding": "shortest distance across 2.27 Å (Cd–O, the film's atom first); contacts within 1.17 times their covalent radii and 0.7 Å of both atoms' shortest: Cd–O 2.5 per nm² at 2.27–2.35 Å, S–Sn 1.3 per nm² at 2.52 Å", "structure": {"cell_A": [[7.503, 0.0, 0.0], [0.0, 10.61, 0.0], [0.0, 0.0, 56.0]], "symbols": "O O Bi Sn O O Bi Bi Sn Sn O O O O O O O O O O Bi Bi Sn Sn O O O O Bi Bi Sn Sn O O O O O O O O O O Bi Bi Sn Sn O O O O Bi Bi Sn Sn O O O O O O O O O O Bi Bi Sn Sn O O O O Bi Bi Sn Sn O O O O O O O O O O Bi Bi Sn Sn O O O O Bi Bi Sn Sn O O O O O O O O Bi Sn O O Cd S Cd S Cd S Cd S Cd S Cd S Cd S Cd S Cd S Cd S Cd S Cd S Cd S Cd S Cd S Cd S Cd S Cd S Cd S Cd S Cd S Cd S Cd S Cd S Cd S Cd S Cd S Cd S Cd S Cd S Cd S Cd S Cd S", "substrate_atoms": 110, "positions_from_the_learned_potential_A": [[5.67, 8.4, 7.65], [1.16, 7.92, 7.58], [3.98, 9.72, 7.96], [7.35, 9.35, 8.13], [1.33, 0.12, 8.33], [5.92, 0.25, 8.39], [1.62, 6.99, 9.4], [5.4, 6.33, 10.08], [1.73, 1.24, 9.93], [5.66, 1.37, 10.04], [3.43, 8.52, 9.64], [7.38, 5.56, 10.0], [7.47, 2.26, 9.95], [3.71, 0.93, 9.52], [0.13, 8.5, 9.96], [4.08, 4.67, 9.85], [1.6, 10.59, 11.5], [2.17, 2.69, 11.33], [5.25, 2.57, 11.58], [5.96, 10.57, 11.44], [0.25, 4.08, 11.67], [3.64, 9.12, 11.87], [7.49, 9.26, 11.85], [3.76, 3.96, 11.74], [5.96, 7.95, 12.16], [5.23, 5.38, 12.12], [2.2, 5.23, 12.18], [1.6, 8.02, 12.19], [5.63, 1.33, 13.68], [1.88, 1.33, 13.68], [5.63, 6.63, 13.68], [1.88, 6.63, 13.68], [0.0, 2.65, 13.68], [3.75, 0.0, 13.68], [3.75, 7.49, 13.68], [0.0, 5.77, 13.68], [3.75, 3.12, 13.68], [0.0, 10.15, 13.68], [5.3, 5.31, 15.22], [5.95, 7.96, 15.22], [1.55, 7.96, 15.22], [2.2, 5.31, 15.22], [3.75, 9.28, 15.55], [0.0, 3.98, 15.55], [3.75, 3.98, 15.55], [0.0, 9.28, 15.55], [2.2, 2.65, 15.88], [1.55, 0.0, 15.88], [5.95, 0.0, 15.88], [5.3, 2.65, 15.88], [1.88, 6.63, 17.43], [5.63, 6.63, 17.43], [1.88, 1.33, 17.43], [5.63, 1.33, 17.43], [3.75, 7.96, 17.43], [0.0, 5.31, 17.43], [0.0, 2.19, 17.43], [3.75, 0.46, 17.43], [0.0, 8.42, 17.43], [3.75, 4.84, 17.43], [1.55, 0.0, 18.98], [2.2, 2.65, 18.98], [5.3, 2.65, 18.98], [5.95, 0.0, 18.98], [0.0, 3.98, 19.3], [3.75, 9.28, 19.3], [0.0, 9.28, 19.3], [3.75, 3.98, 19.3], [5.95, 7.96, 19.63], [5.3, 5.31, 19.63], [2.2, 5.31, 19.63], [1.55, 7.96, 19.63], [5.82, 1.16, 21.08], [2.06, 1.57, 21.24], [5.64, 6.6, 21.17], [1.84, 6.62, 21.16], [0.14, 2.65, 21.24], [3.96, 10.48, 21.25], [3.75, 7.46, 21.21], [7.49, 5.75, 21.15], [3.68, 3.22, 21.24], [7.37, 10.14, 21.18], [5.34, 5.25, 22.71], [5.9, 8.03, 22.63], [1.46, 7.94, 22.68], [2.27, 5.39, 22.73], [3.93, 9.07, 22.96], [7.25, 4.08, 23.27], [3.76, 4.04, 23.2], [7.5, 9.28, 23.05], [2.31, 2.6, 23.33], [1.55, 10.56, 23.38], [5.92, 0.03, 23.4], [5.34, 2.83, 23.72], [2.11, 6.45, 24.75], [5.89, 6.9, 25.59], [1.87, 1.32, 24.79], [5.76, 1.28, 24.97], [4.24, 8.51, 25.28], [0.16, 5.57, 24.92], [0.06, 2.22, 24.94], [3.8, 0.94, 25.39], [7.25, 8.55, 24.95], [3.41, 4.77, 25.06], [1.6, 0.17, 26.39], [6.11, 0.14, 26.62], [3.49, 9.64, 26.88], [0.14, 9.39, 26.79], [6.62, 7.71, 27.41], [1.83, 8.21, 26.84], [6.43, 0.64, 47.84], [1.06, 10.1, 48.42], [2.35, 0.4, 46.46], [2.26, 2.99, 46.36], [6.09, 0.39, 44.34], [1.0, 10.06, 44.42], [2.31, 0.37, 42.42], [2.23, 2.97, 42.42], [6.06, 0.37, 40.44], [0.98, 10.04, 40.43], [2.31, 0.37, 38.45], [2.23, 2.97, 38.45], [6.06, 0.37, 36.47], [0.98, 10.04, 36.47], [2.31, 0.37, 34.49], [2.23, 2.97, 34.49], [6.02, 0.34, 32.48], [0.94, 10.04, 32.61], [2.27, 0.43, 30.63], [2.25, 2.99, 30.52], [6.07, 0.85, 28.87], [0.52, 9.86, 29.23], [1.43, 7.71, 47.84], [3.56, 6.56, 48.42], [4.85, 7.48, 46.46], [4.76, 10.06, 46.36], [1.09, 7.46, 44.34], [3.51, 6.52, 44.42], [4.81, 7.45, 42.42], [4.73, 10.04, 42.42], [1.06, 7.45, 40.44], [3.48, 6.5, 40.43], [4.81, 7.45, 38.45], [4.73, 10.04, 38.45], [1.06, 7.45, 36.47], [3.48, 6.5, 36.47], [4.81, 7.45, 34.49], [4.73, 10.04, 34.49], [1.12, 7.46, 32.54], [3.53, 6.54, 32.46], [4.88, 7.46, 30.35], [4.62, 10.09, 30.47], [1.12, 7.13, 28.71], [3.57, 6.44, 28.48], [3.93, 4.17, 47.84], [6.06, 3.03, 48.42], [7.35, 3.94, 46.46], [7.26, 6.53, 46.36], [3.59, 3.93, 44.34], [6.01, 2.98, 44.42], [7.31, 3.91, 42.42], [7.23, 6.5, 42.42], [3.56, 3.91, 40.44], [5.98, 2.97, 40.43], [7.31, 3.91, 38.45], [7.23, 6.5, 38.45], [3.56, 3.91, 36.47], [5.98, 2.97, 36.47], [7.31, 3.91, 34.49], [7.23, 6.5, 34.49], [3.57, 3.96, 32.55], [5.97, 2.94, 32.49], [7.31, 3.88, 30.49], [7.23, 6.43, 30.65], [3.92, 4.09, 29.0], [6.12, 3.23, 28.34]], "relaxed_positions_A": [[5.67, 8.4, 7.65], [1.16, 7.92, 7.58], [3.98, 9.72, 7.96], [7.35, 9.35, 8.13], [1.33, 0.12, 8.33], [5.92, 0.25, 8.39], [1.62, 6.99, 9.4], [5.4, 6.33, 10.08], [1.73, 1.24, 9.93], [5.66, 1.37, 10.04], [3.43, 8.52, 9.64], [7.38, 5.56, 10.0], [7.47, 2.26, 9.95], [3.71, 0.93, 9.52], [0.13, 8.5, 9.96], [4.08, 4.67, 9.85], [1.6, 10.59, 11.5], [2.17, 2.69, 11.33], [5.25, 2.57, 11.58], [5.96, 10.57, 11.44], [0.25, 4.08, 11.67], [3.64, 9.12, 11.87], [7.49, 9.26, 11.85], [3.76, 3.96, 11.74], [5.96, 7.95, 12.16], [5.23, 5.38, 12.12], [2.2, 5.23, 12.18], [1.6, 8.02, 12.19], [5.63, 1.33, 13.68], [1.88, 1.33, 13.68], [5.63, 6.63, 13.68], [1.88, 6.63, 13.68], [0.0, 2.65, 13.68], [3.75, 0.0, 13.68], [3.75, 7.49, 13.68], [0.0, 5.77, 13.68], [3.75, 3.12, 13.68], [0.0, 10.15, 13.68], [5.3, 5.31, 15.22], [5.95, 7.96, 15.22], [1.55, 7.96, 15.22], [2.2, 5.31, 15.22], [3.75, 9.28, 15.55], [0.0, 3.98, 15.55], [3.75, 3.98, 15.55], [0.0, 9.28, 15.55], [2.2, 2.65, 15.88], [1.55, 0.0, 15.88], [5.95, 0.0, 15.88], [5.3, 2.65, 15.88], [1.88, 6.63, 17.43], [5.63, 6.63, 17.43], [1.88, 1.33, 17.43], [5.63, 1.33, 17.43], [3.75, 7.96, 17.43], [0.0, 5.31, 17.43], [0.0, 2.19, 17.43], [3.75, 0.46, 17.43], [0.0, 8.42, 17.43], [3.75, 4.84, 17.43], [1.55, 0.0, 18.98], [2.2, 2.65, 18.98], [5.3, 2.65, 18.98], [5.95, 0.0, 18.98], [0.0, 3.98, 19.3], [3.75, 9.28, 19.3], [0.0, 9.28, 19.3], [3.75, 3.98, 19.3], [5.95, 7.96, 19.63], [5.3, 5.31, 19.63], [2.2, 5.31, 19.63], [1.55, 7.96, 19.63], [5.82, 1.16, 21.1], [2.06, 1.58, 21.24], [5.64, 6.6, 21.17], [1.84, 6.62, 21.16], [0.14, 2.66, 21.24], [3.96, 10.49, 21.25], [3.74, 7.46, 21.2], [7.49, 5.76, 21.14], [3.68, 3.21, 21.24], [7.37, 10.14, 21.17], [5.33, 5.25, 22.7], [5.9, 8.04, 22.62], [1.46, 7.96, 22.65], [2.28, 5.4, 22.73], [3.91, 9.06, 22.94], [7.25, 4.08, 23.28], [3.75, 4.04, 23.19], [7.49, 9.28, 23.04], [2.31, 2.59, 23.33], [1.55, 10.56, 23.38], [5.92, 0.05, 23.38], [5.34, 2.84, 23.73], [2.1, 6.43, 24.77], [5.88, 6.91, 25.57], [1.87, 1.32, 24.79], [5.75, 1.28, 24.96], [4.22, 8.5, 25.26], [0.16, 5.56, 24.95], [0.06, 2.21, 24.93], [3.8, 0.93, 25.37], [7.24, 8.56, 24.94], [3.4, 4.76, 25.05], [1.6, 0.17, 26.38], [6.11, 0.13, 26.61], [3.48, 9.63, 26.87], [0.14, 9.38, 26.78], [6.6, 7.71, 27.38], [1.82, 8.21, 26.83], [6.44, 0.63, 47.82], [1.06, 10.09, 48.41], [2.36, 0.39, 46.45], [2.27, 2.98, 46.34], [6.1, 0.38, 44.32], [1.01, 10.05, 44.4], [2.32, 0.36, 42.4], [2.23, 2.96, 42.4], [6.07, 0.36, 40.42], [0.98, 10.03, 40.42], [2.32, 0.36, 38.44], [2.23, 2.96, 38.44], [6.07, 0.36, 36.46], [0.98, 10.03, 36.46], [2.32, 0.36, 34.48], [2.23, 2.96, 34.47], [6.03, 0.33, 32.47], [0.94, 10.02, 32.59], [2.26, 0.41, 30.61], [2.25, 2.97, 30.49], [6.06, 0.83, 28.85], [0.5, 9.84, 29.23], [1.43, 7.7, 47.82], [3.56, 6.55, 48.41], [4.86, 7.47, 46.45], [4.77, 10.05, 46.34], [1.1, 7.45, 44.32], [3.51, 6.51, 44.4], [4.82, 7.44, 42.4], [4.73, 10.03, 42.4], [1.07, 7.44, 40.42], [3.48, 6.49, 40.42], [4.82, 7.44, 38.44], [4.73, 10.03, 38.44], [1.07, 7.44, 36.46], [3.48, 6.49, 36.46], [4.82, 7.44, 34.48], [4.73, 10.03, 34.47], [1.12, 7.44, 32.53], [3.54, 6.53, 32.43], [4.89, 7.46, 30.33], [4.61, 10.07, 30.46], [1.12, 7.13, 28.7], [3.57, 6.44, 28.44], [3.94, 4.16, 47.82], [6.06, 3.02, 48.41], [7.36, 3.93, 46.45], [7.27, 6.52, 46.34], [3.6, 3.92, 44.32], [6.01, 2.97, 44.4], [7.32, 3.9, 42.4], [7.24, 6.49, 42.4], [3.57, 3.9, 40.42], [5.98, 2.96, 40.42], [7.32, 3.9, 38.44], [7.24, 6.49, 38.44], [3.57, 3.9, 36.46], [5.98, 2.96, 36.46], [7.32, 3.9, 34.48], [7.24, 6.49, 34.47], [3.57, 3.95, 32.53], [5.98, 2.93, 32.47], [7.3, 3.86, 30.47], [7.23, 6.41, 30.63], [3.9, 4.07, 28.95], [6.11, 3.21, 28.3]], "largest_force_eV_per_A": 0.07}, "notes_on_the_results": {"warnings": ["Bi₂Sn₂O₇'s bare levels, and so the dipole, are those of its partly filled plane, and may be far from a real surface's. So may the line-up, where the crystals hardly bond.", "The comparison with measurements had no search of the whole zone, and took every spin–orbit shift from r²SCAN, so it doesn't test how the edges of Bi₂Sn₂O₇ are found here."]}, "run_times": ["structure search with the learned potential PET-MAD and D3 (176 atoms): 593 s on 16 vCPUs (Intel Xeon).", "r²SCAN+rVV10 potentials and edges of a bulk crystal in our DFT code, 2 runs (2 to 22 atoms): 13 to 18 s each on 16 vCPUs (AMD EPYC, Intel Xeon).", "HSE06 band edges of a bulk crystal in our DFT code (22 atoms): 12 s on 60 vCPUs (AMD EPYC).", "HSE06 band edges of a bulk crystal in our DFT code (2 atoms): 7 s on 16 vCPUs (Intel Xeon).", "r²SCAN+rVV10 relaxation of a slab in our DFT code, 3 runs (66 to 176 atoms): 47 to 573 s each on 16 vCPUs (AMD EPYC, Intel Xeon).", "r²SCAN+rVV10 single point of a slab in our DFT code, 3 runs (66 to 176 atoms): 44 to 258 s each on 16 vCPUs (AMD EPYC, Intel Xeon).", "HSE06 band edges of Bi₂Sn₂O₇, at listed points and over the zone, in our DFT code (22 atoms): 24 s on 16 vCPUs (AMD EPYC).", "HSE06 band edges of Bi₂Sn₂O₇ over the zone, without and with spin–orbit coupling, each started from r²SCAN, in our DFT code (22 atoms): 488 s on 16 vCPUs (Intel Xeon).", "HSE06 band edges of CdS, at listed points and over the zone, in our DFT code (2 atoms): 10 s on 16 vCPUs (AMD EPYC)."]}